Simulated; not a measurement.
{"material": "Fd-3m C(100) on Im-3 IrP₃(100)", "family": "junctions of semiconductors and insulators", "design": {"substrate": "IrP3", "film": "C", "fit": 1}, "method": "One abrupt interface between two stoichiometric slabs in vacuum, at 0 K, with the film strained to the substrate. Indices are on the axes of each space group's standard setting. Each crystal was relaxed beforehand in r²SCAN+rVV10 in VASP. The learned potential PET-MAD ranked its faces and endings, and with D3 chose the arrangement, and but for magnetic metals and some other magnets set the film's thinning and inner displacements and each slab's far face, which DFT holds as they are. r²SCAN+rVV10 in our DFT code (PAW, 480 eV, dipole correction) relaxed up to 6 Å on each side of the interface, and the same atoms of each slab alone, for up to three pairs of endings. The values are those of the pair with the highest work of separation less the cost of its two cuts, which is the potential's less what the bare slabs gain in DFT. Band edges are those of the unstrained bulk crystals in HSE06, plus any spin–orbit shift from r²SCAN in VASP, lined up by the atoms' potentials in each slab's middle, and followed to the interface along any field there.", "check_against_measurements": {"summary": "The valence offsets were compared with published measurements on 103 pairs, whatever face was measured, and the conduction offsets on 40, many of them derived from measured gaps. They were 0.91 and 0.93 eV off (root mean square). Half of the valence offsets were within 0.38 eV, but 19 missed by over 1 eV, and the worst by 3.9 eV. Sorted afterwards, those with a face that is said to be made neutral by a partly filled plane, or with a warning of a field, did no better than predicting no change, and those with a gap of over 6 eV were about 1.2 eV off. The work and the dipole are unchecked. About a fifth of the library was added after this comparison: most of its magnets, ordered alloys and semimetals, every crystal of over 24 atoms, and those with Pr, Nd or a noble gas.", "properties": {"valence offset": {"bar": "missed, with a mean error in a change of 0.92 eV, against a bar of 0.35 and 1.76 for predicting no change", "least_change_taken_as_resolved": "0.95 eV"}, "conduction offset": {"bar": "missed, with a mean error in a change of 0.70 eV, against a bar of 0.35 and 1.42 for predicting no change", "least_change_taken_as_resolved": "0.95 eV"}}}, "known_limit": "Our DFT code often warns that a k-mesh, which is shifted off Γ, lacks the crystal's symmetry. For 107 bulk crystals with that warning, the HSE06 gaps were within 0.1 eV of VASP's. Its effect on the slabs is untested.", "warnings": ["Nothing tests how far the two crystals would react in time, or whether this interface could be grown. Other faces, endings or oxygen contents can give very different values."], "caution": "Some of these results are doubtful; see the notes after them.", "substrate": {"formula": "IrP3", "space_group": "Im-3", "lattice_lengths_A": [8.019, 8.019, 8.019], "face": "(100)", "cells_in_the_ending": 1, "outer_planes_before_relaxing": "P₂, P₄ at 1.1 Å, Ir₄ at 2.0 Å, P₄ at 2.9 Å (the cut goes through a plane of P₄, and leaves it partly filled, with P₂)", "on_the_relaxed_bare_face": "each element's outermost atom lies at a depth of 0.0 Å for P and 1.4 Å for Ir", "hse06_gap_eV": 0.7, "r2scan_rvv10_gap_without_spin_orbit_coupling_eV": 0.28, "spin_orbit_coupling_included": true, "bare_ionisation_energy_eV": 4.96, "bare_electron_affinity_eV": 4.26}, "film": {"formula": "C", "space_group": "Fd-3m", "lattice_lengths_A": [3.559, 3.559, 3.559], "face": "(100)", "cells_in_the_ending": 1, "outer_planes_before_relaxing": "C, C at 0.9 Å, C at 1.8 Å, C at 2.7 Å", "note": "The lattice lengths are the unstrained crystal's, and the bare levels the strained film's.", "hse06_gap_eV": 5.3, "r2scan_rvv10_gap_without_spin_orbit_coupling_eV": 4.34, "spin_orbit_coupling_included": false, "bare_ionisation_energy_eV": 6.38, "bare_electron_affinity_eV": 1.08}, "fit": "10 cells of C(100) on 1 of IrP₃(100), with [01-2] along [001], in 64.3 Å² and 276 atoms; the film is strained by +0.8% and +0.8% in the plane and −0.1% along its normal", "values": {"valence_offset_eV": -1.68, "conduction_offset_eV": 2.93, "work_of_separation_J_per_m2": 3.13, "shortest_distance_across_A": 1.76, "interface_dipole_eV": -0.25, "alignment": "straddling (type I), with the lower conduction edge in IrP₃ and the higher valence edge in IrP₃"}, "standard_errors": {}, "definitions": {"valence_offset_eV": "The film's valence edge less the substrate's.", "conduction_offset_eV": "The film's conduction edge less the substrate's.", "work_of_separation_J_per_m2": "The energy to part the interface into two relaxed slabs, with the film still strained.", "shortest_distance_across_A": "The shortest distance between an atom of the substrate and one of the film.", "interface_dipole_eV": "How far joining raises the film's levels against the substrate's, from where a common vacuum level puts them."}, "search": ["the learned potential PET-MAD, with D3's dispersion, relaxed 32 placings, and has a work of separation of 3.28 J/m² for this one", "IrP₃ ends, before relaxing and in one cell of its face, in P₂, P₄ at 1.1 Å, Ir₄ at 2.0 Å, P₄ at 2.9 Å (the cut goes through a plane of P₄, and leaves it partly filled, with P₂)", "C ends, before relaxing and in one cell of its face, in C, C at 0.9 Å, C at 1.8 Å, C at 2.7 Å", "the far face of C, away from the interface, is capped with hydrogen, which the count of atoms includes"], "other_endings": [], "bonding": "shortest distance across 1.76 Å (C–P, the film's atom first); contacts within 1.17 times their covalent radii and 0.7 Å of both atoms' shortest: C–P 12.4 per nm² at 1.76–1.90 Å, C–Ir 1.6 per nm² at 2.53 Å", "structure": {"cell_A": [[8.019, 0.0, 0.0], [0.0, 8.019, 0.0], [0.0, 0.0, 51.84]], "symbols": "P P P P P P Ir Ir Ir Ir P P P P P P P P P P P P Ir Ir Ir Ir P P P P P P P P P P P P Ir Ir Ir Ir P P P P P P P P P P P P Ir Ir Ir Ir P P P P P P P P P P P P Ir Ir Ir Ir P P P P P P P P P P P P Ir Ir Ir Ir P P P P P P C C C C C C C C C C C C C C C C H H C C C C C C C C C C C C C C C C H H C C C C C C C C C C C C C C C C H H C C C C C C C C C C C C C C C C H H C C C C C C C C C C C C C C C C H H C C C C C C C C C C C C C C C C H H C C C C C C C C C C C C C C C C H H C C C C C C C C C C C C C C C C H H C C C C C C C C C C C C C C C C H H C C C C C C C C C C C C C C C C H H", "substrate_atoms": 96, "positions_from_the_learned_potential_A": [[8.01, 2.87, 6.75], [8.02, 5.14, 6.75], [2.93, 0.0, 7.42], [5.08, 0.0, 7.42], [4.0, 5.03, 7.67], [4.0, 2.99, 7.66], [1.95, 6.0, 8.19], [6.06, 2.01, 8.19], [6.06, 6.01, 8.19], [1.95, 2.02, 8.19], [8.02, 6.93, 9.02], [8.02, 1.09, 9.02], [1.13, 4.01, 9.06], [6.88, 4.01, 9.06], [2.89, 6.84, 10.13], [5.13, 1.18, 10.13], [5.13, 6.84, 10.13], [2.88, 1.18, 10.13], [6.85, 4.01, 11.28], [1.17, 4.01, 11.28], [0.0, 1.12, 11.35], [0.0, 6.91, 11.35], [6.01, 2.0, 12.15], [2.0, 6.01, 12.15], [2.0, 2.0, 12.15], [6.01, 6.01, 12.15], [4.01, 2.89, 12.99], [4.01, 5.12, 12.99], [5.18, 0.0, 13.04], [2.84, 0.0, 13.04], [6.9, 2.84, 14.16], [1.12, 5.18, 14.16], [1.12, 2.84, 14.16], [6.9, 5.18, 14.16], [2.84, 0.0, 15.27], [5.18, 0.0, 15.27], [4.01, 5.12, 15.32], [4.01, 2.89, 15.32], [2.0, 6.01, 16.16], [6.01, 2.0, 16.16], [6.01, 6.01, 16.16], [2.0, 2.0, 16.16], [0.0, 6.9, 17.0], [0.0, 1.12, 17.0], [1.17, 4.01, 17.05], [6.85, 4.01, 17.05], [2.89, 6.85, 18.17], [5.12, 1.17, 18.17], [5.12, 6.85, 18.17], [2.89, 1.17, 18.17], [6.85, 4.01, 19.28], [1.17, 4.01, 19.28], [0.0, 1.12, 19.33], [0.0, 6.9, 19.33], [6.01, 2.0, 20.17], [2.0, 6.01, 20.17], [2.0, 2.0, 20.17], [6.01, 6.01, 20.17], [4.01, 2.89, 21.01], [4.01, 5.12, 21.01], [5.18, 0.0, 21.06], [2.84, 0.0, 21.06], [6.9, 2.84, 22.18], [1.12, 5.18, 22.18], [1.12, 2.84, 22.18], [6.9, 5.18, 22.18], [2.84, 0.0, 23.29], [5.18, 0.0, 23.29], [4.01, 5.12, 23.34], [4.01, 2.89, 23.34], [2.0, 6.01, 24.18], [6.01, 2.0, 24.18], [6.01, 6.01, 24.18], [2.0, 2.0, 24.18], [0.01, 6.9, 24.94], [8.01, 1.11, 24.94], [1.18, 4.02, 25.1], [6.84, 4.0, 25.1], [2.86, 6.8, 26.24], [5.15, 1.21, 26.23], [5.07, 6.86, 26.14], [2.94, 1.16, 26.14], [6.85, 3.98, 27.34], [1.16, 4.03, 27.34], [8.01, 1.08, 27.25], [0.01, 6.93, 27.25], [6.02, 1.92, 28.31], [2.0, 6.09, 28.32], [2.02, 1.96, 28.07], [6.0, 6.06, 28.07], [3.93, 2.91, 28.99], [4.08, 5.1, 28.99], [5.14, 7.95, 29.06], [2.87, 0.07, 29.07], [7.46, 5.73, 29.74], [0.57, 2.29, 29.73], [1.65, 4.95, 44.08], [2.81, 4.41, 43.25], [2.41, 3.21, 42.35], [1.21, 3.61, 41.47], [1.61, 4.81, 40.58], [2.81, 4.41, 39.69], [2.41, 3.21, 38.81], [1.21, 3.61, 37.92], [1.61, 4.81, 37.03], [2.81, 4.41, 36.14], [2.41, 3.21, 35.25], [1.2, 3.6, 34.36], [1.61, 4.81, 33.48], [2.77, 4.43, 32.59], [2.4, 3.25, 31.62], [1.12, 3.52, 30.84], [1.97, 5.91, 44.34], [1.53, 4.57, 45.09], [7.27, 5.76, 44.08], [0.4, 5.21, 43.25], [0.0, 4.01, 42.35], [6.82, 4.41, 41.47], [7.22, 5.62, 40.58], [0.4, 5.21, 39.69], [0.0, 4.01, 38.81], [6.82, 4.41, 37.92], [7.22, 5.62, 37.03], [0.4, 5.21, 36.14], [0.0, 4.01, 35.25], [6.82, 4.41, 34.36], [7.22, 5.62, 33.46], [0.42, 5.24, 32.59], [0.0, 4.03, 31.68], [6.89, 4.51, 30.85], [7.58, 6.71, 44.34], [7.14, 5.37, 45.09], [4.86, 6.56, 44.08], [6.02, 6.01, 43.25], [5.62, 4.81, 42.35], [4.41, 5.21, 41.47], [4.81, 6.42, 40.58], [6.02, 6.02, 39.69], [5.62, 4.81, 38.81], [4.41, 5.21, 37.92], [4.81, 6.42, 37.03], [6.02, 6.02, 36.14], [5.62, 4.81, 35.25], [4.42, 5.21, 34.36], [4.84, 6.41, 33.47], [6.01, 6.04, 32.54], [5.62, 4.78, 31.63], [4.26, 4.81, 30.83], [5.18, 7.51, 44.34], [4.73, 6.17, 45.09], [0.85, 2.55, 44.08], [2.01, 2.0, 43.25], [1.61, 0.8, 42.35], [0.4, 1.2, 41.47], [0.8, 2.41, 40.58], [2.01, 2.01, 39.69], [1.61, 0.8, 38.81], [0.4, 1.2, 37.92], [0.8, 2.41, 37.03], [2.01, 2.01, 36.14], [1.61, 0.8, 35.25], [0.41, 1.22, 34.38], [0.8, 2.4, 33.44], [2.02, 1.98, 32.53], [1.58, 0.71, 31.7], [0.29, 0.89, 30.89], [1.17, 3.5, 44.34], [0.72, 2.16, 45.09], [6.47, 3.35, 44.08], [7.62, 2.8, 43.25], [7.22, 1.6, 42.35], [6.02, 2.01, 41.47], [6.42, 3.21, 40.58], [7.62, 2.81, 39.69], [7.22, 1.61, 38.81], [6.02, 2.01, 37.92], [6.42, 3.21, 37.03], [7.62, 2.81, 36.14], [7.22, 1.61, 35.25], [6.01, 2.01, 34.38], [6.43, 3.2, 33.48], [7.6, 2.8, 32.58], [7.18, 1.52, 31.73], [5.88, 1.61, 30.93], [6.78, 4.3, 44.34], [6.34, 2.97, 45.09], [4.06, 4.15, 44.08], [5.21, 3.6, 43.25], [4.81, 2.41, 42.35], [3.61, 2.81, 41.47], [4.01, 4.01, 40.58], [5.22, 3.61, 39.69], [4.81, 2.41, 38.81], [3.61, 2.81, 37.92], [4.01, 4.01, 37.03], [5.22, 3.61, 36.14], [4.81, 2.41, 35.25], [3.6, 2.81, 34.35], [4.02, 4.01, 33.46], [5.27, 3.59, 32.59], [4.82, 2.42, 31.69], [3.77, 3.21, 30.85], [4.37, 5.11, 44.34], [3.93, 3.77, 45.09], [0.05, 0.14, 44.08], [1.2, 7.61, 43.25], [0.8, 6.42, 42.35], [7.62, 6.82, 41.47], [0.0, 0.0, 40.58], [1.21, 7.62, 39.69], [0.8, 6.42, 38.81], [7.62, 6.82, 37.92], [0.0, 0.0, 37.03], [1.21, 7.62, 36.14], [0.8, 6.42, 35.25], [7.62, 6.82, 34.37], [0.01, 0.01, 33.54], [1.22, 7.63, 32.69], [0.85, 6.51, 31.74], [7.74, 7.13, 30.9], [0.36, 1.1, 44.34], [7.94, 7.78, 45.09], [5.66, 0.94, 44.08], [6.82, 0.4, 43.25], [6.42, 7.22, 42.35], [5.22, 7.62, 41.47], [5.62, 0.8, 40.58], [6.82, 0.4, 39.69], [6.42, 7.22, 38.81], [5.22, 7.62, 37.92], [5.62, 0.8, 37.03], [6.82, 0.4, 36.14], [6.42, 7.22, 35.25], [5.21, 7.62, 34.37], [5.59, 0.81, 33.5], [6.82, 0.41, 32.69], [6.44, 7.31, 31.71], [5.36, 0.07, 30.89], [5.98, 1.9, 44.34], [5.54, 0.56, 45.09], [3.26, 1.75, 44.08], [4.41, 1.2, 43.25], [4.01, 8.02, 42.35], [2.81, 0.4, 41.47], [3.21, 1.61, 40.58], [4.41, 1.2, 39.69], [4.01, 0.0, 38.81], [2.81, 0.4, 37.92], [3.21, 1.61, 37.03], [4.41, 1.2, 36.14], [4.01, 0.0, 35.25], [2.81, 0.4, 34.37], [3.18, 1.62, 33.48], [4.33, 1.22, 32.6], [4.02, 8.01, 31.7], [2.68, 7.96, 30.9], [3.57, 2.7, 44.34], [3.13, 1.36, 45.09], [2.46, 7.36, 44.08], [3.61, 6.81, 43.25], [3.21, 5.61, 42.35], [2.01, 6.02, 41.47], [2.41, 7.22, 40.58], [3.61, 6.82, 39.69], [3.21, 5.62, 38.81], [2.01, 6.02, 37.92], [2.41, 7.22, 37.03], [3.61, 6.82, 36.14], [3.21, 5.62, 35.25], [2.02, 6.01, 34.37], [2.44, 7.21, 33.51], [3.68, 6.79, 32.6], [3.22, 5.6, 31.68], [2.15, 6.42, 30.93], [2.77, 0.3, 44.34], [2.33, 6.98, 45.09]], "relaxed_positions_A": [[8.01, 2.87, 6.75], [8.02, 5.14, 6.75], [2.93, 0.0, 7.42], [5.08, 0.0, 7.42], [4.0, 5.03, 7.67], [4.0, 2.99, 7.66], [1.95, 6.0, 8.19], [6.06, 2.01, 8.19], [6.06, 6.01, 8.19], [1.95, 2.02, 8.19], [8.02, 6.93, 9.02], [8.02, 1.09, 9.02], [1.13, 4.01, 9.06], [6.88, 4.01, 9.06], [2.89, 6.84, 10.13], [5.13, 1.18, 10.13], [5.13, 6.84, 10.13], [2.88, 1.18, 10.13], [6.85, 4.01, 11.28], [1.17, 4.01, 11.28], [0.0, 1.12, 11.35], [0.0, 6.91, 11.35], [6.01, 2.0, 12.15], [2.0, 6.01, 12.15], [2.0, 2.0, 12.15], [6.01, 6.01, 12.15], [4.01, 2.89, 12.99], [4.01, 5.12, 12.99], [5.18, 0.0, 13.04], [2.84, 0.0, 13.04], [6.9, 2.84, 14.16], [1.12, 5.18, 14.16], [1.12, 2.84, 14.16], [6.9, 5.18, 14.16], [2.84, 0.0, 15.27], [5.18, 0.0, 15.27], [4.01, 5.12, 15.32], [4.01, 2.89, 15.32], [2.0, 6.01, 16.16], [6.01, 2.0, 16.16], [6.01, 6.01, 16.16], [2.0, 2.0, 16.16], [0.0, 6.9, 17.0], [0.0, 1.12, 17.0], [1.17, 4.01, 17.05], [6.85, 4.01, 17.05], [2.89, 6.85, 18.17], [5.12, 1.17, 18.17], [5.12, 6.85, 18.17], [2.89, 1.17, 18.17], [6.85, 4.01, 19.28], [1.17, 4.01, 19.28], [0.0, 1.12, 19.33], [0.0, 6.9, 19.33], [6.01, 2.0, 20.17], [2.0, 6.01, 20.17], [2.0, 2.0, 20.17], [6.01, 6.01, 20.17], [4.01, 2.89, 21.01], [4.01, 5.12, 21.01], [5.18, 0.0, 21.06], [2.84, 0.0, 21.06], [6.9, 2.84, 22.18], [1.12, 5.18, 22.18], [1.12, 2.84, 22.18], [6.9, 5.18, 22.18], [2.84, 0.0, 23.29], [5.18, 0.0, 23.29], [4.01, 5.12, 23.34], [4.01, 2.89, 23.34], [2.0, 6.01, 24.18], [6.01, 2.0, 24.18], [6.01, 6.01, 24.18], [2.0, 2.0, 24.18], [0.01, 6.9, 24.96], [8.01, 1.12, 24.97], [1.16, 4.02, 25.11], [6.85, 4.0, 25.11], [2.86, 6.83, 26.24], [5.15, 1.18, 26.23], [5.08, 6.86, 26.15], [2.94, 1.15, 26.15], [6.85, 3.97, 27.37], [1.15, 4.04, 27.38], [8.0, 1.1, 27.27], [0.01, 6.92, 27.26], [6.03, 1.93, 28.36], [1.94, 6.07, 28.4], [2.0, 1.97, 28.07], [6.01, 6.04, 28.08], [3.93, 2.9, 28.98], [4.08, 5.11, 28.98], [5.16, 7.93, 29.08], [2.86, 0.08, 29.08], [7.55, 5.74, 29.72], [0.51, 2.32, 29.74], [1.67, 4.96, 44.09], [2.82, 4.41, 43.26], [2.42, 3.22, 42.36], [1.22, 3.62, 41.48], [1.62, 4.82, 40.59], [2.82, 4.42, 39.71], [2.42, 3.22, 38.82], [1.22, 3.62, 37.93], [1.62, 4.82, 37.04], [2.82, 4.42, 36.15], [2.42, 3.22, 35.27], [1.22, 3.62, 34.36], [1.62, 4.83, 33.49], [2.77, 4.44, 32.59], [2.42, 3.26, 31.62], [1.13, 3.53, 30.86], [1.98, 5.92, 44.35], [1.54, 4.58, 45.11], [7.28, 5.76, 44.09], [0.42, 5.22, 43.26], [0.02, 4.02, 42.36], [6.83, 4.42, 41.48], [7.23, 5.62, 40.59], [0.42, 5.22, 39.71], [0.02, 4.02, 38.82], [6.83, 4.42, 37.93], [7.23, 5.62, 37.04], [0.42, 5.22, 36.15], [0.02, 4.02, 35.27], [6.83, 4.42, 34.36], [7.24, 5.63, 33.45], [0.44, 5.24, 32.59], [0.03, 4.02, 31.71], [6.95, 4.51, 30.84], [7.6, 6.72, 44.35], [7.15, 5.38, 45.11], [4.88, 6.57, 44.09], [6.03, 6.02, 43.26], [5.63, 4.82, 42.36], [4.43, 5.22, 41.48], [4.83, 6.42, 40.59], [6.03, 6.02, 39.71], [5.63, 4.82, 38.82], [4.43, 5.22, 37.93], [4.83, 6.43, 37.04], [6.03, 6.02, 36.15], [5.63, 4.82, 35.27], [4.44, 5.22, 34.36], [4.85, 6.42, 33.48], [6.03, 6.04, 32.53], [5.65, 4.78, 31.61], [4.27, 4.82, 30.84], [5.19, 7.52, 44.35], [4.75, 6.18, 45.11], [0.87, 2.56, 44.09], [2.02, 2.01, 43.26], [1.62, 0.81, 42.36], [0.42, 1.21, 41.48], [0.82, 2.42, 40.59], [2.02, 2.01, 39.71], [1.62, 0.81, 38.82], [0.42, 1.21, 37.93], [0.82, 2.42, 37.04], [2.02, 2.01, 36.15], [1.62, 0.81, 35.27], [0.42, 1.22, 34.38], [0.82, 2.41, 33.45], [2.03, 2.0, 32.53], [1.6, 0.73, 31.71], [0.28, 0.88, 30.91], [1.18, 3.51, 44.35], [0.74, 2.17, 45.11], [6.48, 3.36, 44.09], [7.63, 2.81, 43.26], [7.23, 1.61, 42.36], [6.03, 2.01, 41.48], [6.43, 3.22, 40.59], [7.64, 2.82, 39.71], [7.23, 1.61, 38.82], [6.03, 2.01, 37.93], [6.43, 3.22, 37.04], [7.64, 2.82, 36.15], [7.23, 1.61, 35.27], [6.02, 2.02, 34.39], [6.44, 3.21, 33.49], [7.61, 2.8, 32.59], [7.19, 1.53, 31.73], [5.89, 1.6, 30.89], [6.79, 4.31, 44.35], [6.35, 2.97, 45.11], [4.07, 4.16, 44.09], [5.23, 3.61, 43.26], [4.83, 2.41, 42.36], [3.63, 2.82, 41.48], [4.03, 4.02, 40.59], [5.23, 3.62, 39.71], [4.83, 2.42, 38.82], [3.63, 2.82, 37.93], [4.03, 4.02, 37.04], [5.23, 3.62, 36.15], [4.83, 2.42, 35.27], [3.62, 2.82, 34.36], [4.03, 4.02, 33.46], [5.28, 3.59, 32.58], [4.82, 2.42, 31.68], [3.78, 3.21, 30.85], [4.39, 5.11, 44.35], [3.95, 3.78, 45.11], [0.06, 0.15, 44.09], [1.22, 7.62, 43.26], [0.82, 6.42, 42.36], [7.64, 6.83, 41.48], [0.02, 0.01, 40.59], [1.22, 7.63, 39.71], [0.82, 6.43, 38.82], [7.64, 6.83, 37.93], [0.02, 0.01, 37.04], [1.22, 7.63, 36.15], [0.82, 6.43, 35.27], [7.63, 6.82, 34.38], [0.02, 0.01, 33.54], [1.23, 7.63, 32.69], [0.86, 6.51, 31.74], [7.77, 7.16, 30.9], [0.38, 1.1, 44.35], [7.96, 7.79, 45.11], [5.68, 0.95, 44.09], [6.83, 0.4, 43.26], [6.43, 7.22, 42.36], [5.23, 7.63, 41.48], [5.63, 0.81, 40.59], [6.83, 0.41, 39.71], [6.43, 7.23, 38.82], [5.23, 7.63, 37.93], [5.63, 0.81, 37.04], [6.83, 0.41, 36.15], [6.43, 7.23, 35.27], [5.23, 7.63, 34.38], [5.6, 0.82, 33.51], [6.82, 0.41, 32.69], [6.46, 7.31, 31.71], [5.36, 0.05, 30.89], [5.99, 1.91, 44.35], [5.55, 0.57, 45.11], [3.27, 1.75, 44.09], [4.43, 1.21, 43.26], [4.03, 8.03, 42.36], [2.82, 0.41, 41.48], [3.22, 1.61, 40.59], [4.43, 1.21, 39.71], [4.03, 0.01, 38.82], [2.82, 0.41, 37.93], [3.23, 1.61, 37.04], [4.43, 1.21, 36.15], [4.03, 0.01, 35.27], [2.83, 0.41, 34.39], [3.2, 1.62, 33.49], [4.35, 1.24, 32.61], [4.03, 8.03, 31.71], [2.69, 7.99, 30.9], [3.59, 2.71, 44.35], [3.14, 1.37, 45.11], [2.47, 7.37, 44.09], [3.62, 6.82, 43.26], [3.22, 5.62, 42.36], [2.02, 6.02, 41.48], [2.42, 7.23, 40.59], [3.63, 6.83, 39.71], [3.23, 5.62, 38.82], [2.02, 6.02, 37.93], [2.42, 7.23, 37.04], [3.63, 6.83, 36.15], [3.23, 5.62, 35.27], [2.03, 6.02, 34.39], [2.45, 7.22, 33.51], [3.7, 6.8, 32.6], [3.23, 5.62, 31.68], [2.16, 6.44, 30.9], [2.78, 0.3, 44.35], [2.34, 6.98, 45.11]], "largest_force_eV_per_A": 0.155}, "notes_on_the_results": {"warnings": ["The slab of IrP₃ carries a field, by which its levels are put 0.14 eV lower at the interface than in its middle. The values are less sure for that.", "Alone, the slab of IrP₃ has states deep in its gap, as a face that isn't fully reconstructed does. Its bare levels, the dipole and the work may therefore be far from a real surface's, and so may the line-up where the crystals hardly bond.", "Alone, the slab of C has states deep in its gap, as a face that isn't fully reconstructed does. Its bare levels, the dipole and the work may therefore be far from a real surface's, and so may the line-up where the crystals hardly bond.", "The joined cell has next to no gap in r²SCAN, so the offsets depend on how the states there are filled.", "The joined cell has rearranged, moving an atom of P in IrP₃ by 1.7 Å, and another search could end elsewhere.", "Alone, the slab of IrP₃ has rearranged, moving an atom of P by 1.3 Å. Its bare levels are that slab's, and the work is measured against it."]}, "run_times": ["structure search with the learned potential PET-MAD and D3 (276 atoms): 1,785 s on 16 vCPUs (AMD EPYC).", "r²SCAN+rVV10 potentials and edges of a bulk crystal in our DFT code, 2 runs (2 to 16 atoms): 5 to 7 s each on 16 vCPUs (AMD EPYC).", "HSE06 band edges of a bulk crystal in our DFT code, 2 runs (2 to 16 atoms): 4 to 12 s each on 16 vCPUs (AMD EPYC).", "r²SCAN+rVV10 relaxation of a slab in our DFT code, 3 runs (96 to 276 atoms): 63 to 1,090 s each on 16 vCPUs (AMD EPYC).", "r²SCAN+rVV10 single point of a slab in our DFT code, 3 runs (96 to 276 atoms): 72 to 352 s each on 16 vCPUs (AMD EPYC)."]}